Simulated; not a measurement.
{"material": "Cmmm Nb₅B₆(010) on F-43m GaN(100)", "family": "metals on semiconductors and insulators", "design": {"substrate": "GaN F-43m", "film": "Nb5B6", "fit": 1}, "method": "One abrupt interface between two stoichiometric slabs in vacuum, at 0 K, with the film strained to the substrate. Indices are on the axes of each space group's standard setting. Each crystal was relaxed beforehand in r²SCAN+rVV10 in VASP. The learned potential PET-MAD ranked its faces and endings, and with D3 chose the arrangement, and but for magnetic metals and some other magnets set the film's thinning and inner displacements and each slab's far face, which DFT holds as they are. r²SCAN+rVV10 in our DFT code (PAW, 480 eV, dipole correction) relaxed up to 6 Å on each side of the interface, and the same atoms of each slab alone, for up to three pairs of endings. The values are those of the pair with the highest work of separation less the cost of its two cuts, which is the potential's less what the bare slabs gain in DFT. Band edges are those of the unstrained bulk crystals in HSE06, plus any spin–orbit shift from r²SCAN in VASP, lined up by the atoms' potentials in each slab's middle, and followed to the interface along any field there.", "check_against_measurements": {"summary": "The barriers were compared with published measurements on 249 pairs, whatever face was measured and with a pair's two barriers related by its measured gap, and were 0.45 eV off for electrons and 0.53 for holes (root mean square), with the largest misses on wide gaps. Their differences between two substrates under one metal beat predicting none, though for electrons only narrowly without the gaps of over 5 eV, but those between two metals on one substrate didn't: they were 0.44 eV off against 0.38, though 70% of those measured at 0.2 eV or more had the right sign. The works were compared with those of 62 pairs, mostly from liquid drops on ceramics or glass and then raised by 28% (the median by which the solid metals' calculated surface energies exceed their liquids' measured surface tensions), and were 0.76 J/m² too high on average, most of all on nitrides, SiC and diamond, and their differences were worse than predicting none (1.04 against 0.54 J/m²). The dipole is unchecked. Where two metals' barriers were calculated to differ by 0.65 eV or more, the measured difference was typically a third of that, so a ranking of metals is the calculation's, and may not hold in real contacts. The 25 electron barriers that were calculated at 0.6 eV or less, with 1.5 eV or more for holes, were 0.5 eV too low on average. About a fifth of the library was added after this comparison: most of its magnets, ordered alloys and semimetals, every crystal of over 24 atoms, and those with Pr, Nd or a noble gas. Eleven electron barriers with those metals, seven of them Cr's, were then 0.77 eV off, or 0.43 without Cr on BN, which was 2.2 eV too low. Three more were stopped unfinished.", "properties": {"electron barrier": {"bar": "missed, with an error in a change of substrate of 0.63 eV, against a bar of 0.40 and 1.31 for predicting no change", "least_change_taken_as_resolved": "0.65 eV"}, "hole barrier": {"bar": "missed, with an error in a change of substrate of 0.80 eV, against a bar of 0.40 and 1.71 for predicting no change", "least_change_taken_as_resolved": "0.8 eV"}}, "failed": {"a barrier's change between two metals on one substrate": "an error of 0.44 eV, against a bar of 0.40 and 0.38 for predicting no change", "work of separation": "an error in a change of 1.04 J/m², against a bar of 0.45 and 0.54 for predicting no change"}}, "known_limit": "Against measurements of liquid metals on crystals with a gap, this method's works of separation did worse than predicting no change. They are those of ideal, clean faces, and can be many times the measured ones, above all on diamond, SiC and nitrides. Our DFT code often warns that a k-mesh, which is shifted off Γ, lacks the crystal's symmetry. For 107 bulk crystals with that warning, the HSE06 gaps were within 0.1 eV of VASP's. Its effect on the slabs is untested.", "warnings": ["Nothing tests how far the two crystals would react in time, or whether this interface could be grown. Other faces, endings or oxygen contents can give very different values."], "caution": "Some of these results are doubtful; see the notes after them.", "substrate": {"formula": "GaN", "space_group": "F-43m", "lattice_lengths_A": [4.497, 4.497, 4.497], "face": "(100)", "cells_in_the_ending": 2, "outer_planes_before_relaxing": "N, Ga₂ at 1.1 Å, N₂ at 2.2 Å", "on_the_relaxed_bare_face": "each element's outermost atom lies at a depth of 0.0 Å for N and 1.2 Å for Ga", "hse06_gap_eV": 3.0, "r2scan_rvv10_gap_without_spin_orbit_coupling_eV": 2.14, "spin_orbit_coupling_included": true, "bare_ionisation_energy_eV": 9.23, "bare_electron_affinity_eV": 6.23}, "film": {"formula": "Nb5B6", "space_group": "Cmmm", "lattice_lengths_A": [3.152, 22.757, 3.299], "face": "(010)", "cells_in_the_ending": 1, "outer_planes_before_relaxing": "Nb, B at 0.7 Å, B at 1.8 Å, Nb at 2.5 Å", "on_the_relaxed_bare_face": "each element's outermost atom lies at a depth of 0.0 Å for Nb and 0.8 Å for B", "note": "The lattice lengths are the unstrained crystal's, and the bare levels the strained film's.", "bare_work_function_eV": 4.18}, "fit": "2 cells of Nb₅B₆(010) on 2 of GaN(100), with [101] along [001], in 20.2 Å² and 80 atoms; the film is strained by +0.9% and −3.6% in the plane and +0.9% along its normal", "values": {"electron_barrier_eV": 1.06, "hole_barrier_eV": 1.95, "work_of_separation_J_per_m2": 5.57, "shortest_distance_across_A": 2.09, "interface_dipole_eV": -3.11}, "standard_errors": {"work_of_separation_J_per_m2": 0.08, "electron_barrier_eV": 0.06, "hole_barrier_eV": 0.06, "interface_dipole_eV": 0.06, "shortest_distance_across_A": 0.01}, "definitions": {"electron_barrier_eV": "The substrate's conduction edge less the Fermi level.", "hole_barrier_eV": "The Fermi level less the substrate's valence edge.", "work_of_separation_J_per_m2": "The energy to part the interface into two relaxed slabs, with the film still strained.", "shortest_distance_across_A": "The shortest distance between an atom of the substrate and one of the film.", "interface_dipole_eV": "How far joining raises the film's levels against the substrate's, from where a common vacuum level puts them.", "standard_errors": "Rough allowances for tied endings, a field in a slab, charge in r²SCAN's bands or a semimetal's gap on the k-mesh. They aren't statistical, and leave out the method's own error."}, "search": ["the learned potential PET-MAD, with D3's dispersion, relaxed 64 placings of 4 pairs of endings, and has a work of separation of 5.40 J/m² for this one", "GaN(100) is made neutral by a partly filled outer plane, and ends, before relaxing and in 2 cells of its face, in N, Ga₂ at 1.1 Å, N₂ at 2.2 Å", "Nb₅B₆ ends, before relaxing and in one cell of its face, in Nb, B at 0.7 Å, B at 1.8 Å, Nb at 2.5 Å"], "other_endings": ["in the same DFT with Nb₅B₆ ending in Nb, B at 0.7 Å, B at 1.7 Å, Nb at 2.6 Å, which ranks 0.16 J/m² behind: electron barrier 1.17 eV, hole barrier 1.83 eV, dipole −3.23 eV and work of separation 5.42 J/m², with a bare work function of 4.17 eV for Nb₅B₆ and Nb–N nearest across (its joined cell's furthest atom, of N, moved 0.18 Å; less sure, for a field in a slab and states deep in a bare slab's gap)", "in the same DFT with GaN ending in Ga, N₂ at 1.1 Å, Ga₂ at 2.2 Å, which ranks 1.36 J/m² behind: electron barrier 0.34 eV, hole barrier 2.66 eV, dipole +1.40 eV and work of separation 3.85 J/m², with a bare ionisation energy of 5.44 eV for GaN and B–Ga nearest across (its joined cell's furthest atom, of Ga, moved 0.44 Å; less sure, for a field in a slab)", "another pair of endings ties with the first, in this ranking or in the potential's alone, so its values could have come first"], "bonding": "shortest distance across 2.09 Å (Nb–N, the film's atom first); contacts within 1.17 times their covalent radii and 0.7 Å of both atoms' shortest: Nb–N 9.9 per nm² at 2.09 Å", "structure": {"cell_A": [[3.18, 3.18, 0.0], [-3.18, 3.18, 0.0], [0.0, 0.0, 56.0]], "symbols": "N Ga Ga N N Ga Ga N N Ga Ga N N Ga Ga N N Ga Ga N N Ga Ga N N Ga Ga N N Ga Ga N N Ga Ga N Nb B B Nb B B Nb Nb B B Nb Nb B B Nb B B Nb Nb B B Nb Nb B B Nb B B Nb Nb B B Nb Nb B B Nb B B Nb Nb B B Nb", "substrate_atoms": 36, "positions_from_the_learned_potential_A": [[-0.06, 1.59, 6.68], [0.01, 0.26, 7.89], [0.01, 2.92, 7.9], [1.59, 3.18, 9.0], [-1.59, 3.18, 9.0], [-1.57, 4.77, 10.14], [1.57, 4.77, 10.13], [-0.0, 1.59, 11.24], [0.0, 4.77, 11.25], [3.18, 3.18, 12.37], [-0.0, 3.18, 12.37], [1.59, 3.18, 13.5], [-1.59, 3.18, 13.5], [-1.59, 4.77, 14.62], [-1.59, 1.59, 14.62], [-0.0, 1.59, 15.75], [-0.0, 4.77, 15.75], [-3.18, 3.18, 16.87], [0.0, 3.18, 16.87], [1.59, 3.18, 17.99], [-1.59, 3.18, 17.99], [1.59, 1.59, 19.12], [1.59, 4.77, 19.12], [0.0, 1.59, 20.24], [-0.0, 4.77, 20.24], [3.18, 3.18, 21.36], [0.01, 3.18, 21.36], [1.59, 3.18, 22.49], [-1.59, 3.18, 22.47], [-1.59, 4.75, 23.59], [-1.59, 1.61, 23.59], [0.0, 1.59, 24.71], [0.0, 4.77, 24.71], [3.06, 3.18, 25.85], [0.12, 3.18, 25.85], [-1.59, 3.17, 26.78], [0.0, 3.17, 49.32], [1.59, 4.75, 48.61], [1.59, 3.17, 47.65], [0.01, 4.76, 46.75], [1.59, 3.17, 45.84], [-1.59, 4.76, 44.88], [0.0, 3.17, 44.14], [1.59, 4.76, 42.31], [0.0, 3.17, 41.54], [0.01, 1.58, 40.51], [1.59, 3.17, 39.74], [0.01, 4.76, 37.91], [1.59, 3.17, 37.16], [1.6, 4.76, 36.19], [0.01, 3.17, 35.29], [-1.58, 4.76, 34.38], [1.59, 3.17, 33.41], [0.01, 4.76, 32.67], [1.59, 3.16, 30.85], [0.01, 4.75, 30.03], [0.04, 3.16, 29.13], [-1.58, 1.62, 28.19], [0.0, 6.34, 49.32], [-1.59, 4.75, 48.61], [-1.58, 3.17, 47.65], [0.01, 1.58, 46.75], [-1.59, 3.17, 45.84], [1.59, 4.76, 44.88], [0.0, 6.35, 44.14], [-1.58, 4.76, 42.31], [0.0, 6.35, 41.54], [0.01, 4.76, 40.51], [-1.59, 3.17, 39.74], [0.01, 1.58, 37.91], [-1.58, 3.17, 37.16], [-1.58, 4.76, 36.19], [0.01, 6.35, 35.29], [1.6, 4.76, 34.38], [-1.58, 3.17, 33.41], [0.01, 1.58, 32.67], [-1.59, 3.16, 30.81], [0.01, 1.58, 30.03], [3.15, 3.16, 29.13], [-1.58, 4.71, 28.19]], "relaxed_positions_A": [[-0.06, 1.59, 6.68], [0.01, 0.26, 7.89], [0.01, 2.92, 7.9], [1.59, 3.18, 9.0], [-1.59, 3.18, 9.0], [-1.57, 4.77, 10.14], [1.57, 4.77, 10.13], [-0.0, 1.59, 11.24], [0.0, 4.77, 11.25], [3.18, 3.18, 12.37], [0.0, 3.18, 12.37], [1.59, 3.18, 13.5], [-1.59, 3.18, 13.5], [-1.59, 4.77, 14.62], [-1.59, 1.59, 14.62], [0.0, 1.59, 15.75], [0.0, 4.77, 15.75], [-3.18, 3.18, 16.87], [0.0, 3.18, 16.87], [1.59, 3.18, 17.99], [-1.59, 3.18, 17.99], [1.59, 1.59, 19.12], [1.59, 4.77, 19.12], [0.0, 1.59, 20.24], [0.0, 4.77, 20.24], [3.17, 3.18, 21.36], [0.01, 3.18, 21.36], [1.59, 3.18, 22.49], [-1.59, 3.18, 22.47], [-1.59, 4.75, 23.6], [-1.59, 1.61, 23.6], [0.0, 1.59, 24.71], [-0.0, 4.77, 24.71], [3.07, 3.18, 25.86], [0.11, 3.18, 25.86], [-1.59, 3.17, 26.8], [0.0, 3.17, 49.37], [1.59, 4.75, 48.65], [1.59, 3.17, 47.7], [0.0, 4.76, 46.79], [1.59, 3.17, 45.89], [-1.59, 4.76, 44.93], [0.0, 3.17, 44.18], [1.59, 4.76, 42.35], [0.0, 3.17, 41.59], [0.0, 1.58, 40.55], [1.59, 3.17, 39.79], [0.0, 4.76, 37.96], [1.59, 3.17, 37.21], [1.59, 4.76, 36.24], [0.0, 3.17, 35.33], [-1.59, 4.76, 34.42], [1.59, 3.17, 33.46], [0.0, 4.76, 32.7], [1.59, 3.17, 30.87], [0.0, 4.76, 30.06], [0.05, 3.17, 29.14], [-1.59, 1.63, 28.21], [0.0, 6.35, 49.37], [-1.59, 4.75, 48.65], [-1.59, 3.17, 47.7], [0.0, 1.58, 46.79], [-1.59, 3.17, 45.89], [1.59, 4.76, 44.93], [0.0, 6.35, 44.18], [-1.59, 4.76, 42.35], [0.0, 6.35, 41.59], [0.0, 4.76, 40.55], [-1.59, 3.17, 39.79], [0.0, 1.58, 37.96], [-1.59, 3.17, 37.21], [-1.59, 4.76, 36.24], [0.0, 6.35, 35.33], [1.59, 4.76, 34.42], [-1.59, 3.17, 33.46], [0.0, 1.58, 32.7], [-1.59, 3.17, 30.85], [0.0, 1.58, 30.06], [3.14, 3.17, 29.14], [-1.59, 4.71, 28.21]], "largest_force_eV_per_A": 0.015}, "notes_on_the_results": {"warnings": ["The slab of GaN carries a field, by which its levels are put 0.19 eV higher at the interface than in its middle. The values are less sure for that.", "Alone, the slab of GaN has states deep in its gap, as a face that isn't fully reconstructed does. Its bare levels, the dipole and the work may therefore be far from a real surface's, and so may the line-up where the crystals hardly bond."]}, "run_times": ["structure search with the learned potential PET-MAD and D3 (80 atoms): 251 s on 16 vCPUs (AMD EPYC).", "r²SCAN+rVV10 potentials and edges of a bulk crystal in our DFT code (2 atoms): 6 s on 16 vCPUs (AMD EPYC).", "HSE06 band edges of a bulk crystal in our DFT code (2 atoms): 4 s on 16 vCPUs (AMD EPYC).", "r²SCAN+rVV10 relaxation of a slab in our DFT code, 7 runs (36 to 80 atoms): 56 to 445 s each on 16 vCPUs (Intel Xeon).", "r²SCAN+rVV10 single point of a slab in our DFT code, 7 runs (36 to 80 atoms): 68 to 450 s each on 16 vCPUs (Intel Xeon)."]}